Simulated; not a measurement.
{"material": "Pbca HfO₂(010) on Fm-3m Cs₂TeCl₆(100)", "family": "junctions of semiconductors and insulators", "design": {"substrate": "Cs2TeCl6", "film": "HfO2 Pbca", "fit": 1}, "method": "One abrupt interface between two stoichiometric slabs in vacuum, at 0 K, with the film strained to the substrate. Indices are on the axes of each space group's standard setting. Each crystal was relaxed beforehand in r²SCAN+rVV10 in VASP. The learned potential PET-MAD ranked its faces and endings, and with D3 chose the arrangement, and but for magnetic metals and some other magnets set the film's thinning and inner displacements and each slab's far face, which DFT holds as they are. r²SCAN+rVV10 in our DFT code (PAW, 480 eV, dipole correction) relaxed up to 6 Å on each side of the interface, and the same atoms of each slab alone, for up to three pairs of endings. The values are those of the pair with the highest work of separation less the cost of its two cuts, which is the potential's less what the bare slabs gain in DFT. Band edges are those of the unstrained bulk crystals in HSE06, plus any spin–orbit shift from r²SCAN in VASP, lined up by the atoms' potentials in each slab's middle, and followed to the interface along any field there.", "check_against_measurements": {"summary": "The valence offsets were compared with published measurements on 103 pairs, whatever face was measured, and the conduction offsets on 40, many of them derived from measured gaps. They were 0.91 and 0.93 eV off (root mean square). Half of the valence offsets were within 0.38 eV, but 19 missed by over 1 eV, and the worst by 3.9 eV. Sorted afterwards, those with a face that is said to be made neutral by a partly filled plane, or with a warning of a field, did no better than predicting no change, and those with a gap of over 6 eV were about 1.2 eV off. The work and the dipole are unchecked. About a fifth of the library was added after this comparison: most of its magnets, ordered alloys and semimetals, every crystal of over 24 atoms, and those with Pr, Nd or a noble gas.", "properties": {"valence offset": {"bar": "missed, with a mean error in a change of 0.92 eV, against a bar of 0.35 and 1.76 for predicting no change", "least_change_taken_as_resolved": "0.95 eV"}, "conduction offset": {"bar": "missed, with a mean error in a change of 0.70 eV, against a bar of 0.35 and 1.42 for predicting no change", "least_change_taken_as_resolved": "0.95 eV"}}}, "known_limit": "Our DFT code often warns that a k-mesh, which is shifted off Γ, lacks the crystal's symmetry. For 107 bulk crystals with that warning, the HSE06 gaps were within 0.1 eV of VASP's. Its effect on the slabs is untested.", "warnings": ["Nothing tests how far the two crystals would react in time, or whether this interface could be grown. Other faces, endings or oxygen contents can give very different values."], "caution": "Some of these results are doubtful; see the notes after them.", "substrate": {"formula": "Cs2TeCl6", "space_group": "Fm-3m", "lattice_lengths_A": [10.383, 10.383, 10.383], "face": "(100)", "cells_in_the_ending": 1, "outer_planes_before_relaxing": "CsCl, TeCl₄ at 2.6 Å (the cut goes through a plane of Cs₂Cl₂, and leaves it partly filled, with CsCl)", "on_the_relaxed_bare_face": "each element's outermost atom lies at a depth of 0.0 Å for Cl, 0.4 Å for Cs and 2.6 Å for Te", "hse06_gap_eV": 3.19, "r2scan_rvv10_gap_without_spin_orbit_coupling_eV": 2.78, "spin_orbit_coupling_included": true, "bare_ionisation_energy_eV": 5.63, "bare_electron_affinity_eV": 2.44}, "film": {"formula": "HfO2", "space_group": "Pbca", "lattice_lengths_A": [5.037, 9.968, 5.214], "face": "(010)", "cells_in_the_ending": 1, "outer_planes_before_relaxing": "O₂, Hf₂ at 0.9 Å, O₂ at 1.8 Å, O₂ at 2.3 Å", "on_the_relaxed_bare_face": "each element's outermost atom lies at a depth of 0.0 Å for O and 1.0 Å for Hf", "note": "The lattice lengths are the unstrained crystal's, and the bare levels the strained film's.", "hse06_gap_eV": 6.01, "r2scan_rvv10_gap_without_spin_orbit_coupling_eV": 4.88, "spin_orbit_coupling_included": true, "bare_ionisation_energy_eV": 8.88, "bare_electron_affinity_eV": 2.87}, "fit": "2 cells of HfO₂(010) on 1 of Cs₂TeCl₆(100), with [101] along [011], in 53.9 Å² and 132 atoms; the film is strained by +3.1% and −0.4% in the plane and −0.9% along its normal", "values": {"valence_offset_eV": 0.05, "conduction_offset_eV": 2.87, "work_of_separation_J_per_m2": 0.37, "shortest_distance_across_A": 2.74, "interface_dipole_eV": 3.31, "alignment": "between types I and II, as the two valence edges are nearly level"}, "standard_errors": {}, "definitions": {"valence_offset_eV": "The film's valence edge less the substrate's.", "conduction_offset_eV": "The film's conduction edge less the substrate's.", "work_of_separation_J_per_m2": "The energy to part the interface into two relaxed slabs, with the film still strained.", "shortest_distance_across_A": "The shortest distance between an atom of the substrate and one of the film.", "interface_dipole_eV": "How far joining raises the film's levels against the substrate's, from where a common vacuum level puts them."}, "search": ["the learned potential PET-MAD, with D3's dispersion, relaxed 32 placings, and has a work of separation of 0.42 J/m² for this one", "Cs₂TeCl₆ ends, before relaxing and in one cell of its face, in CsCl, TeCl₄ at 2.6 Å (the cut goes through a plane of Cs₂Cl₂, and leaves it partly filled, with CsCl)", "HfO₂ ends, before relaxing and in one cell of its face, in O₂, Hf₂ at 0.9 Å, O₂ at 1.8 Å, O₂ at 2.3 Å"], "other_endings": [], "bonding": "shortest distance across 2.74 Å (O–Cs, the film's atom first); contacts within 1.17 times their covalent radii and 0.7 Å of both atoms' shortest: O–Cs 3.7 per nm² at 2.74–2.86 Å, Hf–Cl 3.7 per nm² at 2.81–3.07 Å", "structure": {"cell_A": [[7.342, 0.0, 0.0], [0.0, 7.342, 0.0], [0.0, 0.0, 56.0]], "symbols": "Cs Cl Te Cl Cl Cl Cl Cl Cs Cs Cl Te Cl Cl Cl Cl Cl Cs Cs Cl Te Cl Cl Cl Cl Cl Cs Cs Cl Te Cl Cl Cl Cl Cl Cs O O Hf Hf O O O O Hf Hf O O O O Hf Hf O O O O Hf Hf O O O O Hf Hf O O O O Hf Hf O O O O Hf Hf O O O O Hf Hf O O O O Hf Hf O O O O Hf Hf O O O O Hf Hf O O O O Hf Hf O O O O Hf Hf O O O O Hf Hf O O O O Hf Hf O O O O Hf Hf O O", "substrate_atoms": 36, "positions_from_the_learned_potential_A": [[3.67, 0.0, 7.39], [3.66, 3.67, 7.04], [3.67, 3.67, 9.63], [1.88, 5.48, 9.69], [5.47, 1.85, 9.69], [1.87, 1.85, 9.69], [5.47, 5.49, 9.69], [3.68, 3.67, 12.18], [0.0, 3.67, 12.25], [3.67, 7.34, 12.32], [7.34, 7.34, 12.33], [0.0, 0.0, 14.89], [5.54, 1.8, 14.89], [1.8, 5.54, 14.89], [5.54, 5.54, 14.89], [1.8, 1.8, 14.89], [0.0, 0.0, 17.44], [3.67, 0.0, 17.48], [0.0, 3.67, 17.48], [3.67, 3.67, 17.53], [3.67, 3.67, 20.08], [1.87, 5.47, 20.08], [5.47, 1.87, 20.08], [1.87, 1.87, 20.08], [5.47, 5.47, 20.08], [3.66, 3.67, 22.65], [7.34, 3.66, 22.59], [3.66, 7.33, 22.64], [7.33, 7.31, 22.94], [7.32, 7.34, 25.36], [5.54, 1.75, 25.1], [1.75, 5.56, 25.14], [5.53, 5.58, 25.16], [1.77, 1.74, 25.12], [7.2, 0.52, 28.86], [7.29, 3.62, 27.44], [0.53, 0.88, 48.96], [1.82, 3.27, 48.96], [0.31, 2.54, 47.92], [3.48, 3.04, 47.92], [7.3, 4.66, 47.15], [1.93, 6.36, 47.15], [1.83, 2.69, 46.5], [7.31, 0.88, 46.5], [1.66, 4.73, 45.69], [5.67, 4.39, 45.69], [0.94, 6.41, 44.75], [0.01, 3.67, 44.75], [1.83, 1.8, 43.95], [2.74, 4.56, 43.95], [0.11, 2.57, 43.01], [3.51, 2.84, 43.01], [5.47, 2.78, 42.11], [0.05, 4.53, 42.11], [3.71, 4.51, 41.64], [1.78, 2.77, 41.64], [1.73, 4.72, 40.74], [5.66, 4.45, 40.74], [0.01, 5.48, 39.8], [6.42, 2.74, 39.8], [0.92, 0.9, 39.01], [1.84, 3.65, 39.01], [0.16, 2.62, 38.07], [3.56, 2.88, 38.07], [7.29, 4.6, 37.17], [1.88, 6.35, 37.17], [1.89, 2.69, 36.7], [7.3, 0.94, 36.7], [1.68, 4.68, 35.8], [5.62, 4.41, 35.8], [0.91, 6.4, 34.88], [7.32, 3.61, 34.9], [1.85, 1.83, 34.07], [2.75, 4.55, 34.07], [0.16, 2.52, 33.12], [3.51, 2.83, 33.11], [5.51, 2.69, 32.23], [0.02, 4.53, 32.4], [3.76, 4.5, 31.76], [1.8, 2.78, 31.66], [1.68, 4.78, 31.02], [5.79, 4.43, 31.01], [0.07, 4.88, 29.9], [5.57, 2.98, 29.71], [4.2, 4.56, 48.96], [5.5, 6.94, 48.96], [3.98, 6.21, 47.92], [7.15, 6.71, 47.92], [3.63, 0.99, 47.15], [5.6, 2.69, 47.15], [5.5, 6.36, 46.5], [3.63, 4.55, 46.5], [5.33, 1.05, 45.69], [2.0, 0.72, 45.69], [4.61, 2.73, 44.75], [3.68, 7.34, 44.75], [5.5, 5.47, 43.95], [6.41, 0.89, 43.95], [3.78, 6.24, 43.01], [7.19, 6.51, 43.01], [1.8, 6.45, 42.11], [3.72, 0.85, 42.11], [0.04, 0.84, 41.64], [5.46, 6.44, 41.64], [5.4, 1.05, 40.74], [1.99, 0.78, 40.74], [3.68, 1.81, 39.8], [2.75, 6.41, 39.8], [4.59, 4.57, 39.01], [5.51, 7.32, 39.01], [3.83, 6.29, 38.07], [7.23, 6.55, 38.07], [3.62, 0.93, 37.17], [5.55, 2.68, 37.17], [5.56, 6.36, 36.7], [3.63, 4.61, 36.7], [5.35, 1.01, 35.8], [1.95, 0.74, 35.8], [4.59, 2.72, 34.85], [3.67, 7.34, 34.85], [5.49, 5.52, 34.07], [6.44, 0.9, 34.1], [3.83, 6.26, 33.1], [7.16, 6.59, 33.12], [1.79, 6.4, 32.31], [3.66, 0.85, 32.18], [0.1, 0.86, 31.76], [5.48, 6.48, 31.65], [5.29, 1.25, 30.64], [2.07, 0.59, 30.74], [3.58, 1.28, 29.69], [2.45, 6.2, 29.88]], "relaxed_positions_A": [[3.67, 0.0, 7.39], [3.66, 3.67, 7.04], [3.67, 3.67, 9.63], [1.88, 5.48, 9.69], [5.47, 1.85, 9.69], [1.87, 1.85, 9.69], [5.47, 5.49, 9.69], [3.68, 3.67, 12.18], [0.0, 3.67, 12.25], [3.67, 7.34, 12.32], [7.34, 7.34, 12.33], [0.0, 0.0, 14.89], [5.54, 1.8, 14.89], [1.8, 5.54, 14.89], [5.54, 5.54, 14.89], [1.8, 1.8, 14.89], [0.0, 0.0, 17.44], [3.67, 0.0, 17.48], [0.0, 3.67, 17.48], [3.67, 3.67, 17.53], [3.67, 3.67, 20.08], [1.87, 5.47, 20.08], [5.47, 1.87, 20.08], [1.87, 1.87, 20.08], [5.47, 5.47, 20.08], [3.66, 3.68, 22.63], [7.33, 3.68, 22.7], [3.65, 7.34, 22.72], [7.32, 7.34, 22.98], [7.31, 7.37, 25.42], [5.52, 1.77, 25.14], [1.76, 5.61, 25.19], [5.52, 5.61, 25.2], [1.77, 1.77, 25.16], [7.16, 0.46, 28.66], [7.29, 3.65, 27.46], [0.55, 0.88, 48.91], [1.84, 3.26, 48.9], [0.32, 2.53, 47.87], [3.5, 3.03, 47.87], [7.31, 4.65, 47.09], [1.94, 6.35, 47.1], [1.84, 2.69, 46.45], [7.32, 0.88, 46.45], [1.67, 4.72, 45.64], [5.68, 4.38, 45.64], [0.95, 6.4, 44.7], [0.02, 3.66, 44.7], [1.84, 1.79, 43.9], [2.75, 4.55, 43.89], [0.13, 2.57, 42.96], [3.53, 2.83, 42.96], [5.48, 2.77, 42.06], [0.06, 4.52, 42.06], [3.73, 4.51, 41.59], [1.8, 2.76, 41.59], [1.74, 4.72, 40.69], [5.68, 4.44, 40.69], [0.02, 5.48, 39.75], [6.44, 2.73, 39.75], [0.93, 0.9, 38.96], [1.86, 3.64, 38.96], [0.17, 2.61, 38.02], [3.57, 2.88, 38.02], [7.3, 4.6, 37.12], [1.89, 6.34, 37.12], [1.9, 2.68, 36.65], [7.31, 0.94, 36.65], [1.69, 4.67, 35.75], [5.63, 4.4, 35.75], [0.91, 6.39, 34.82], [7.33, 3.59, 34.84], [1.86, 1.81, 34.01], [2.76, 4.54, 34.01], [0.17, 2.52, 33.08], [3.52, 2.82, 33.07], [5.52, 2.68, 32.2], [0.03, 4.52, 32.36], [3.77, 4.49, 31.71], [1.8, 2.77, 31.61], [1.69, 4.78, 30.98], [5.79, 4.41, 30.98], [0.07, 4.91, 29.89], [5.64, 2.94, 29.69], [4.22, 4.55, 48.91], [5.51, 6.93, 48.9], [3.99, 6.21, 47.87], [7.17, 6.7, 47.87], [3.64, 0.98, 47.09], [5.61, 2.68, 47.1], [5.51, 6.36, 46.45], [3.65, 4.55, 46.45], [5.34, 1.05, 45.64], [2.01, 0.71, 45.64], [4.62, 2.73, 44.7], [3.69, 7.33, 44.7], [5.51, 5.46, 43.9], [6.42, 0.88, 43.89], [3.8, 6.24, 42.96], [7.2, 6.51, 42.96], [1.81, 6.44, 42.06], [3.73, 0.85, 42.06], [0.05, 0.84, 41.59], [5.47, 6.43, 41.59], [5.41, 1.04, 40.69], [2.01, 0.77, 40.69], [3.69, 1.81, 39.75], [2.77, 6.4, 39.75], [4.6, 4.57, 38.96], [5.53, 7.31, 38.96], [3.84, 6.28, 38.02], [7.24, 6.55, 38.02], [3.63, 0.93, 37.12], [5.56, 2.67, 37.12], [5.57, 6.35, 36.65], [3.64, 4.61, 36.65], [5.36, 1.0, 35.75], [1.96, 0.73, 35.75], [4.59, 2.71, 34.8], [3.68, 7.32, 34.8], [5.51, 5.5, 34.01], [6.45, 0.89, 34.04], [3.84, 6.25, 33.06], [7.17, 6.58, 33.08], [1.81, 6.41, 32.28], [3.68, 0.85, 32.14], [0.09, 0.85, 31.66], [5.48, 6.47, 31.6], [5.3, 1.22, 30.62], [2.09, 0.59, 30.72], [3.59, 1.3, 29.66], [2.47, 6.21, 29.85]], "largest_force_eV_per_A": 0.031}, "notes_on_the_results": {"warnings": ["Cs₂TeCl₆'s bare levels, and so the dipole, are those of its partly filled plane, and may be far from a real surface's. So may the line-up, where the crystals hardly bond."]}, "run_times": ["structure search with the learned potential PET-MAD and D3 (132 atoms): 346 s on 16 vCPUs (AMD EPYC).", "r²SCAN+rVV10 potentials and edges of a bulk crystal in our DFT code, 2 runs (9 to 24 atoms): 7 to 12 s each on 16 vCPUs (AMD EPYC, Intel Xeon).", "HSE06 band edges of a bulk crystal in our DFT code (9 atoms): 10 s on 16 vCPUs (AMD EPYC).", "HSE06 band edges of a bulk crystal in our DFT code (24 atoms): 25 s on 60 vCPUs (AMD EPYC).", "r²SCAN+rVV10 relaxation of a slab in our DFT code, 3 runs (36 to 132 atoms): 40 to 271 s each on 16 vCPUs (AMD EPYC, Intel Xeon).", "r²SCAN+rVV10 single point of a slab in our DFT code, 3 runs (36 to 132 atoms): 33 to 403 s each on 16 vCPUs (Intel Xeon)."]}